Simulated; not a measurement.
{"formula": "NaAt·2H2O", "space_group": "P-1", "property": "effective masses", "method": {"name": "r²SCAN+rVV10 without spin–orbit coupling or phonons, as the bare bands' conductivity masses, averaged over each edge's carriers at 300 K", "program": "The DFT code and BoltzTraP2 26.3.1"}, "notes": ["A carrier's mass is the harmonic mean over directions.", "The distance to the next band is the least at one k-point, among the states within 0.1 eV of the edge.", "Spin–orbit coupling on its heavy atoms can change the masses markedly.", "Coordinates of k are in the reciprocal axes of the conventional cell.", "The remaining notes are on the crystal's structure and ground state.", "Nearly all the compounds of At from which the hull is built are copies of like elements' compounds, so a missing competing phase is likelier than usual.", "Spin–orbit coupling, left out unless a result names it, is strong in At. In our r²SCAN tests it raised four astatides' formation energies by 0.2 eV per At atom, lowered KAtF₄'s by as much, and narrowed the astatides' gaps by up to 0.9 eV.", "The gap in r²SCAN+rVV10 is typically 20 to 30% too narrow, by our tests.", "With spin–orbit coupling a gap in r²SCAN+rVV10 is usually too narrow, so it needn't be nearer the real one than the gap without."], "caution": "Some of these results are doubtful; see the notes after them.", "structure": {"cell": {"a": 5.896, "b": 7.218, "c": 7.253, "alpha": 109.75, "beta": 98.62, "gamma": 114.21}, "sites": [["Na", "2i", 0.1834, 0.3642, 0.0162], ["O", "2i", 0.2136, 0.7147, 0.2092], ["O", "2i", 0.3828, 0.5139, 0.7954], ["H", "2i", 0.2016, 0.7527, 0.3484], ["H", "2i", 0.2925, 0.3934, 0.6539], ["H", "2i", 0.3792, 0.8409, 0.2274], ["H", "2i", 0.3455, 0.6314, 0.7875], ["At", "2i", 0.1276, 0.8741, 0.7198]], "relaxed_in": "r²SCAN+rVV10", "starting_structure": "a guess, made by putting other elements into another crystal's structure, with its cell estimated from like compounds, by learned potentials and a fit to DFT's volumes"}, "values": {"electron_mass_mₑ": 0.34, "electron_masses_by_direction_mₑ": {"at 14° from a": 0.31, "at 14° from the normal to the ab plane": 0.33, "at 18° from b": 0.37}, "electron_mass_within_layers_mₑ": 0.34, "electron_density_of_states_mass_mₑ": 0.33, "effective_density_of_conduction_states_at_300_K_per_cm3": 4.8e+18, "conduction_bottom_at": "Γ", "distance_to_the_next_conduction_band_eV": 2.1, "hole_mass_mₑ": 3.9, "hole_masses_by_direction_mₑ": {"along [101]": 1.4, "at 22° from [011]": 17, "at 26° from [10−1]": 48}, "hole_mass_within_layers_mₑ": 5.3, "hole_density_of_states_mass_mₑ": 9.9, "effective_density_of_valence_states_at_300_K_per_cm3": 7.8e+20, "valence_top_at": "near k = (−0.25, 0.53, 0.27)", "distance_to_the_next_valence_band_eV": 0.08}, "ground_state": {"method": "r²SCAN+rVV10", "program": "dft", "energy_above_hull_meV_per_atom": 0, "magnetic_order": "none"}, "notes_on_the_results": {"notes": ["With spin–orbit coupling the valence top is at Γ, so the holes' masses may differ from these."], "on_the_method": {"known_error": "We have no test on bands as narrow as its holes', whose masses depend strongly on the functional, and whose real carriers often hop as small polarons."}}, "run_times": {"this_property": ["r²SCAN+rVV10 single point with band energies, 5 runs (16 atoms, 48 k-points): from 13 s (bands at 122 k-points) to 27 s (bands at 302 k-points) on 16 vCPUs (AMD EPYC), summing to 1.8 min.", "r²SCAN+rVV10 single point with band energies (16 atoms, 48 k-points, bands at 1 k-point): 21 s on 4 vCPUs (AMD EPYC).", "BoltzTraP2, band interpolation and Boltzmann transport (16 atoms, 4 bands, 651 irreducible k-points): 10 s on 4 vCPUs (Intel Xeon).", "Together these used 31 vCPU-minutes."]}}